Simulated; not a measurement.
{"series": "Reactions of SiH(N(CH3)2)3 in the gas: exchange at Si–H", "what_changes": "the other molecule", "about": "These values are gathered from the members' own records, and the series may have further members that aren't given here. A pair of members is compared in the methods that have both. The methods disagree on it if two put it in opposite orders, each by more than any stated margin, and it's otherwise too close to tell if one is within that margin. Signs are counted likewise. A percentage is null where the mean size is within the margin. Agreement between methods doesn't show that they're right.", "quantities": [{"quantity": "the reaction's enthalpy at 298 K, in kJ/mol", "methods_and_checks": ["Single points in def2-TZVPD in PySCF, on ωB97X-D3(BJ) structures (or in a few cases ωB97X-V's) that the learned potential OrbMol-v2 proposed, with harmonic thermal terms. Each is one reaction of free molecules in the gas, which was listed by rule, and the pair may react faster in another way. Against measurements on small molecules, ωB97M-V missed three of our five marks. Its reaction enthalpies are off by 7 kJ/mol on average (8%) in 27 cases with no transition metal, which passed, and by 20 (24%) in 14 with one, which missed. Its 16 rates of abstraction are off threefold on average, which passed. Its 12 other rates are off twentyfold, and their changes between like cases by 106%, which missed. The worst are its only two of transition metals: Ti(NMe2)4 with NH3 is ten million times too slow, for no known reason, and Fe(CO)4 with H2, which changes spin, 20,000 times too fast. Its 20 activation energies are off by 7 kJ/mol (42%), which missed. In that order CCSD(T), which lacks that Ti case, is off by 6%, 16%, elevenfold, eightfold and 21%. Four more cases have no calculated rate. Nearly all the rates are of silanes and germanes, and none is of Mo, W, Ru, Rh or Ir, nor of an exchange between centres, a silylation, an addition to an oxo or a transfer of O."], "members": [{"member": "SiH(N(CH3)2)3 + Al(CH3)3 → Si(CH3)(N(CH3)2)3 + AlH(CH3)2", "ωB97M-V": -3.7, "PW6B95-D3(BJ)": -1.3, "PBE0-D3(BJ)": -1.5, "r²SCAN-D4": -0.2}, {"member": "SiH(N(CH3)2)3 + AlCl3 → SiCl(N(CH3)2)3 + AlHCl2", "note": "Its own record has doubts.", "ωB97M-V": 23.6, "PW6B95-D3(BJ)": 25.2, "PBE0-D3(BJ)": 25.2, "r²SCAN-D4": 28.9}, {"member": "SiH(N(CH3)2)3 + CH3OH → Si(N(CH3)2)3(OCH3) + H2", "ωB97M-V": -114.6, "PW6B95-D3(BJ)": -113.5, "PBE0-D3(BJ)": -104.3, "r²SCAN-D4": -117.4}, {"member": "SiH(N(CH3)2)3 + CH3SH → Si(N(CH3)2)3(SCH3) + H2", "ωB97M-V": -56.7, "PW6B95-D3(BJ)": -60.5, "PBE0-D3(BJ)": -58.5, "r²SCAN-D4": -61.1}, {"member": "SiH(N(CH3)2)3 + HBr → SiBr(N(CH3)2)3 + H2", "ωB97M-V": -103.6, "PW6B95-D3(BJ)": -105.3, "PBE0-D3(BJ)": -103.3, "r²SCAN-D4": -106.8}, {"member": "SiH(N(CH3)2)3 + HCOOH → Si(N(CH3)2)3(OCHO) + H2", "ωB97M-V": -108.2, "PW6B95-D3(BJ)": -106.4, "PBE0-D3(BJ)": -97.8, "r²SCAN-D4": -110.4}, {"member": "SiH(N(CH3)2)3 + HCl → SiCl(N(CH3)2)3 + H2", "ωB97M-V": -108.4, "PW6B95-D3(BJ)": -109.3, "PBE0-D3(BJ)": -105.9, "r²SCAN-D4": -112.2}, {"member": "SiH(N(CH3)2)3 + HI → SiI(N(CH3)2)3 + H2", "note": "Its own record has doubts.", "ωB97M-V": -90.1, "PW6B95-D3(BJ)": -95.4, "PBE0-D3(BJ)": -93.9, "r²SCAN-D4": -95.0}, {"member": "SiH(N(CH3)2)3 + N2H4 → Si(N(CH3)2)3(NHNH2) + H2", "ωB97M-V": -61.6, "PW6B95-D3(BJ)": -60.1, "PBE0-D3(BJ)": -55.5, "r²SCAN-D4": -64.2}, {"member": "SiH(N(CH3)2)3 + PH3 → CH3N(CH3)Si(N(CH3)2)(PH2)N(CH3)CH3 + H2", "ωB97M-V": -6.9, "PW6B95-D3(BJ)": -11.8, "PBE0-D3(BJ)": -14.6, "r²SCAN-D4": -14.6}, {"member": "SiH(N(CH3)2)3 + Si2H6 → CH3N(CH3)Si(N(CH3)2)(SiH3)N(CH3)CH3 + SiH4", "note": "Its own record has doubts.", "ωB97M-V": 6.6, "PW6B95-D3(BJ)": 5.1, "PBE0-D3(BJ)": 6.3, "r²SCAN-D4": 7.2}, {"member": "SiH(N(CH3)2)3 + SiH2Cl2 → SiCl(N(CH3)2)3 + SiH3Cl", "note": "Its own record has doubts.", "ωB97M-V": -26.2, "PW6B95-D3(BJ)": -25.6, "PBE0-D3(BJ)": -25.0, "r²SCAN-D4": -24.5}, {"member": "SiH(N(CH3)2)3 + SiH3N(CH3)2 → Si(N(CH3)2)4 + SiH4", "note": "Its own record has doubts.", "ωB97M-V": -31.8, "PW6B95-D3(BJ)": -31.1, "PBE0-D3(BJ)": -28.2, "r²SCAN-D4": -29.4}, {"member": "SiH(N(CH3)2)3 + SiH4 → CH3N(CH3)Si(N(CH3)2)(SiH3)N(CH3)CH3 + H2", "ωB97M-V": 24.9, "PW6B95-D3(BJ)": 15.9, "PBE0-D3(BJ)": 11.0, "r²SCAN-D4": 13.8}, {"member": "SiH(N(CH3)2)3 + Zn(C2H5)2 → Si(CH2CH3)(N(CH3)2)3 + ZnH(C2H5)", "ωB97M-V": -32.1, "PW6B95-D3(BJ)": -28.6, "PBE0-D3(BJ)": -26.7, "r²SCAN-D4": -26.3}], "agreement": {"margin": 4.0, "all methods": {"on_each_member's_sign": {"agree": 14, "disagree": 0, "too_close_to_tell": 1}, "on_each_pair's_order": {"agree": 93, "disagree": 1, "too_close_to_tell": 11}}, "PW6B95-D3(BJ) against ωB97M-V": {"on_each_member's_sign": {"agree": 14, "disagree": 0, "too_close_to_tell": 1}, "on_each_pair's_order": {"agree": 97, "disagree": 0, "too_close_to_tell": 8}, "mean_difference": -0.927, "mean_absolute_difference_as_percent_of_the_mean_size": 5.0, "mean_absolute_difference_in_changes_between_members_as_percent_of_their_mean_size": 6.6}, "PBE0-D3(BJ) against ωB97M-V": {"on_each_member's_sign": {"agree": 14, "disagree": 0, "too_close_to_tell": 1}, "on_each_pair's_order": {"agree": 93, "disagree": 1, "too_close_to_tell": 11}, "mean_difference": 1.07, "mean_absolute_difference_as_percent_of_the_mean_size": 8.9, "mean_absolute_difference_in_changes_between_members_as_percent_of_their_mean_size": 12.1}, "r²SCAN-D4 against ωB97M-V": {"on_each_member's_sign": {"agree": 14, "disagree": 0, "too_close_to_tell": 1}, "on_each_pair's_order": {"agree": 98, "disagree": 0, "too_close_to_tell": 7}, "mean_difference": -1.56, "mean_absolute_difference_as_percent_of_the_mean_size": 7.8, "mean_absolute_difference_in_changes_between_members_as_percent_of_their_mean_size": 9.4}}}, {"quantity": "the enthalpy of the fastest path's highest saddle over the free reactants at 298 K, in kJ/mol", "methods_and_checks": ["Single points in def2-TZVPD in PySCF, on ωB97X-D3(BJ) structures (or in a few cases ωB97X-V's) that the learned potential OrbMol-v2 proposed, with harmonic thermal terms. Each is one reaction of free molecules in the gas, which was listed by rule, and the pair may react faster in another way. Against measurements on small molecules, ωB97M-V missed three of our five marks. Its reaction enthalpies are off by 7 kJ/mol on average (8%) in 27 cases with no transition metal, which passed, and by 20 (24%) in 14 with one, which missed. Its 16 rates of abstraction are off threefold on average, which passed. Its 12 other rates are off twentyfold, and their changes between like cases by 106%, which missed. The worst are its only two of transition metals: Ti(NMe2)4 with NH3 is ten million times too slow, for no known reason, and Fe(CO)4 with H2, which changes spin, 20,000 times too fast. Its 20 activation energies are off by 7 kJ/mol (42%), which missed. In that order CCSD(T), which lacks that Ti case, is off by 6%, 16%, elevenfold, eightfold and 21%. Four more cases have no calculated rate. Nearly all the rates are of silanes and germanes, and none is of Mo, W, Ru, Rh or Ir, nor of an exchange between centres, a silylation, an addition to an oxo or a transfer of O."], "members": [{"member": "SiH(N(CH3)2)3 + AlCl3 → SiCl(N(CH3)2)3 + AlHCl2", "note": "Its own record has doubts.", "ωB97M-V": 17.2, "PW6B95-D3(BJ)": 7.0, "PBE0-D3(BJ)": 9.3, "r²SCAN-D4": 12.7}, {"member": "SiH(N(CH3)2)3 + CH3OH → Si(N(CH3)2)3(OCH3) + H2", "ωB97M-V": 120.5, "PW6B95-D3(BJ)": 119.9, "PBE0-D3(BJ)": 118.3, "r²SCAN-D4": 110.7}, {"member": "SiH(N(CH3)2)3 + CH3SH → Si(N(CH3)2)3(SCH3) + H2", "ωB97M-V": 173.0, "PW6B95-D3(BJ)": 159.3, "PBE0-D3(BJ)": 153.3, "r²SCAN-D4": 149.4}, {"member": "SiH(N(CH3)2)3 + HBr → SiBr(N(CH3)2)3 + H2", "ωB97M-V": 92.8, "PW6B95-D3(BJ)": 84.4, "PBE0-D3(BJ)": 84.8, "r²SCAN-D4": 80.5}, {"member": "SiH(N(CH3)2)3 + HCOOH → Si(N(CH3)2)3(OCHO) + H2", "ωB97M-V": 105.2, "PW6B95-D3(BJ)": 102.1, "PBE0-D3(BJ)": 98.2, "r²SCAN-D4": 88.1}, {"member": "SiH(N(CH3)2)3 + HCl → SiCl(N(CH3)2)3 + H2", "ωB97M-V": 107.8, "PW6B95-D3(BJ)": 100.3, "PBE0-D3(BJ)": 98.9, "r²SCAN-D4": 92.9}, {"member": "SiH(N(CH3)2)3 + HI → SiI(N(CH3)2)3 + H2", "note": "Its own record has doubts.", "ωB97M-V": 108.5, "PW6B95-D3(BJ)": 95.4, "PBE0-D3(BJ)": 90.1, "r²SCAN-D4": 87.6}, {"member": "SiH(N(CH3)2)3 + N2H4 → Si(N(CH3)2)3(NHNH2) + H2", "ωB97M-V": 143.0, "PW6B95-D3(BJ)": 141.2, "PBE0-D3(BJ)": 132.9, "r²SCAN-D4": 127.6}, {"member": "SiH(N(CH3)2)3 + PH3 → CH3N(CH3)Si(N(CH3)2)(PH2)N(CH3)CH3 + H2", "ωB97M-V": 249.2, "PW6B95-D3(BJ)": 231.6, "PBE0-D3(BJ)": 221.4, "r²SCAN-D4": 217.4}, {"member": "SiH(N(CH3)2)3 + SiH2Cl2 → SiCl(N(CH3)2)3 + SiH3Cl", "note": "Its own record has doubts.", "ωB97M-V": 118.8, "PW6B95-D3(BJ)": 106.5, "PBE0-D3(BJ)": 111.0, "r²SCAN-D4": 113.5}, {"member": "SiH(N(CH3)2)3 + SiH4 → CH3N(CH3)Si(N(CH3)2)(SiH3)N(CH3)CH3 + H2", "ωB97M-V": 283.4, "PW6B95-D3(BJ)": 263.0, "PBE0-D3(BJ)": 252.6, "r²SCAN-D4": 251.7}, {"member": "SiH(N(CH3)2)3 + Zn(C2H5)2 → Si(CH2CH3)(N(CH3)2)3 + ZnH(C2H5)", "ωB97M-V": 94.6, "PW6B95-D3(BJ)": 85.5, "PBE0-D3(BJ)": 89.0, "r²SCAN-D4": 87.0}], "agreement": {"margin": 4.0, "all methods": {"on_each_member's_sign": {"agree": 12, "disagree": 0}, "on_each_pair's_order": {"agree": 59, "disagree": 0, "too_close_to_tell": 7}}, "PW6B95-D3(BJ) against ωB97M-V": {"on_each_member's_sign": {"agree": 12, "disagree": 0}, "on_each_pair's_order": {"agree": 61, "disagree": 0, "too_close_to_tell": 5}, "mean_difference": -9.82, "mean_absolute_difference_as_percent_of_the_mean_size": 7.3, "mean_absolute_difference_in_changes_between_members_as_percent_of_their_mean_size": 9.3}, "PBE0-D3(BJ) against ωB97M-V": {"on_each_member's_sign": {"agree": 12, "disagree": 0}, "on_each_pair's_order": {"agree": 60, "disagree": 0, "too_close_to_tell": 6}, "mean_difference": -12.8, "mean_absolute_difference_as_percent_of_the_mean_size": 9.6, "mean_absolute_difference_in_changes_between_members_as_percent_of_their_mean_size": 13.0}, "r²SCAN-D4 against ωB97M-V": {"on_each_member's_sign": {"agree": 12, "disagree": 0}, "on_each_pair's_order": {"agree": 59, "disagree": 0, "too_close_to_tell": 7}, "mean_difference": -16.2, "mean_absolute_difference_as_percent_of_the_mean_size": 12.1, "mean_absolute_difference_in_changes_between_members_as_percent_of_their_mean_size": 14.1}}}]}